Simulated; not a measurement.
{"formula": "LiLuF4", "space_group": "I4_1/a", "property": "relaxed structure and ground state", "method": {"name": "PBE+D3", "program": "dft", "in_general": "The crystal is relaxed with density functional theory in a plane-wave PAW code, using PBE+D3, with spin. That is PBE, a GGA functional, with the D3(BJ) correction for dispersion forces. DFT starts from a learned potential's guess (PET-MAD or PET-OMat) where that lies near the starting structure, and from the starting structure too where the guess goes far. A few collinear magnetic orders are tried wherever a moment survives, and the relaxation keeps the starting symmetry unless such an order lowers it. All this is at 0 K, for perfectly ordered crystals, without zero-point energy, spin–orbit coupling or a Hubbard U."}, "values": {"volume_Å3_per_atom": 11.68, "density_g_per_cm3": 6.11, "formation_energy_eV_per_atom": -3.734, "band_gap_eV": 7.46, "least_direct_gap_eV": 7.52, "magnetic_order": "none"}, "structure": {"origin_choice": 2, "cell": {"a": 5.143, "c": 10.599}, "sites": [["Li", "4a", 0, 0.25, 0.125], ["Lu", "4b", 0, 0.25, 0.625], ["F", "16f", 0.1672, 0.0323, 0.7943]], "relaxed_in": "PBE+D3", "starting_structure": "a guess, made by putting other elements into another crystal's structure, and relaxing or resizing it with learned potentials", "before_relaxation": {"space_group": "I4_1/a", "origin_choice": 2, "cell": {"a": 5.132, "c": 10.507}, "sites": [["Li", "4a", 0, 0.25, 0.125], ["Lu", "4b", 0, 0.25, 0.625], ["F", "16f", 0.1673, 0.0328, 0.7937]]}}, "notes_on_the_results": {"notes": ["Relaxed LiLuF₄: space group I4_1/a, 12 atoms in the primitive cell, 11.68 Å³ per atom, 6.11 g/cm³", "Neighbours: Li has 4 F at 1.89 Å [LiF₄ tetrahedron, angles 102 to 126°]. Lu has 8 F (4 at 2.22 and 4 at 2.28 Å) [LuF₈ triangular dodecahedron]. F has 1 Li at 1.89 Å and 2 Lu at 2.22 and 2.28 Å. The shortest Li–Lu distance is 3.64 Å, Li–Li 3.69 Å and Lu–Lu 3.69 Å.", "Formation energy: −3.734 eV per atom, from bcc Li (space group Im-3m), hcp Lu (space group P6_3/mmc) and F₂ molecules.", "Magnetism: no moments survive from a start with parallel spins.", "Band gap (PBE+D3): 7.46 eV, indirect, from a point near k = (0.27, 0.21, 0.98) to Γ. The least direct gap is 7.52 eV, at Γ. Here k is in the reciprocal axes of the conventional cell."]}, "run_times": {"this_calculation": ["The learned potential PET-MAD, first guess at the structure, which DFT may not use (12 atoms): 15 s on 4 vCPUs (Intel Xeon).", "PBE+D3 single point, 2 runs (12 atoms): 15 s (75 k-points, spin-polarised) and 22 s (245 k-points) on 4 vCPUs (Intel Xeon).", "PBE+D3 relaxation (12 atoms, 75 k-points, 6 steps): 19 s on 4 vCPUs (Intel Xeon).", "PBE+D3 single point with band energies, 2 runs (12 atoms, 75 k-points): 8 s (bands at 18 k-points) and 28 s (bands at 81 k-points) on 4 vCPUs (Intel Xeon).", "s-dftd3, D3 dispersion energies at several volumes (12 atoms): 1 s on 4 vCPUs (Intel Xeon).", "Together these used 7.2 vCPU-minutes."]}}